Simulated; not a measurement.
{"material": "amorphous Si₇₆Y₁₄Al₁₀ oxide", "family": "silicate, aluminate and oxynitride glasses", "design": {"Al": 10, "Mg": 0, "Sr": 0, "La": 0, "Y": 14, "Sc": 0, "Ta": 0, "Ti": 0, "nitrogen": 0}, "nominal_atomic_percent": {"Si": 26.39, "Y": 4.86, "Al": 3.47, "O": 65.28}, "method": "One small cell of this glass, which a learned potential quenched from the melt. r²SCAN in the DFT code relaxed the atoms without spin, in a cell whose volume the potential had set, and HSE06 was run on the result. A gap lies between a cell's highest filled and lowest empty levels at Γ, so tail and defect states count. The formation energy is from the elements' crystals and O₂ and N₂ molecules, with no correction. The quench is many orders of magnitude faster than any real melt's, and the glass has no hydrogen or pores, so a deposited film may be denser or lighter. This composition may crystallise or unmix when it is really melted.", "check_against_measurements": "None of these values has been checked against measurements.", "atoms_in_the_cell": {"Al": 3, "O": 54, "Si": 21, "Y": 5}, "shows_crystalline_order": false, "formation_energy_ev_per_atom": -3.076, "r2scan_gap_ev": 4.672, "hse06_gap_ev": 5.856, "relaxation": {"converged": true, "steps": 8, "energy_change_ev": -0.118, "largest_force_left_ev_per_angstrom": 0.041}, "structure_from_the_learned_potential": {"cubic_cell_side_angstrom": 10.679, "positions_angstrom": {"Al": [[6.066, 5.593, 4.161], [3.18, 0.563, 6.598], [0.112, 3.16, 8.759]], "O": [[3.1, 7.118, 5.98], [3.969, 9.766, 5.824], [9.449, 4.378, 8.699], [0.367, 9.783, 0.376], [9.021, 3.99, 4.488], [6.938, 5.358, 8.762], [8.297, 5.766, 0.132], [8.749, 5.984, 2.828], [4.48, 5.167, 4.713], [4.917, 5.653, 7.22], [10.34, 2.613, 10.562], [1.715, 7.528, 1.03], [0.431, 9.005, 2.935], [2.969, 5.348, 0.01], [3.403, 8.404, 3.667], [5.913, 9.949, 10.561], [2.656, 0.653, 2.058], [5.828, 7.309, 3.718], [10.305, 0.42, 5.936], [7.467, 5.925, 5.175], [10.166, 1.295, 8.413], [8.333, 8.698, 6.632], [6.649, 4.168, 3.248], [1.519, 9.259, 5.258], [4.572, 1.321, 7.267], [9.78, 7.66, 1.116], [6.712, 1.077, 8.901], [3.426, 3.003, 2.858], [0.363, 3.146, 6.825], [1.782, 3.587, 9.106], [6.383, 3.282, 7.393], [2.71, 4.447, 6.551], [1.393, 3.889, 4.466], [3.334, 2.66, 0.3], [9.016, 7.06, 8.641], [5.161, 1.277, 1.59], [5.425, 9.438, 2.37], [4.557, 3.992, 9.161], [7.957, 1.813, 3.866], [8.855, 3.237, 1.894], [8.215, 9.593, 9.257], [10.05, 6.594, 5.042], [7.556, 0.241, 1.651], [7.097, 0.998, 6.349], [2.364, 1.795, 5.561], [4.207, 7.073, 1.587], [10.546, 5.089, 1.082], [2.292, 5.402, 2.522], [0.903, 3.029, 2.193], [5.979, 9.378, 7.877], [9.913, 0.699, 2.523], [1.843, 0.195, 7.65], [10.422, 9.316, 7.929], [8.2, 9.898, 4.119]], "Si": [[5.944, 10.571, 1.367], [3.114, 3.89, 9.936], [6.105, 1.67, 7.476], [8.484, 5.588, 9.184], [5.68, 4.579, 8.156], [1.741, 3.289, 5.937], [2.977, 8.57, 5.232], [6.612, 10.118, 9.119], [10.339, 3.487, 1.244], [0.467, 8.526, 1.376], [8.424, 0.419, 3.068], [8.017, 3.367, 3.276], [2.775, 6.335, 1.273], [0.26, 0.149, 7.462], [3.764, 5.603, 6.07], [9.313, 6.149, 1.316], [8.878, 5.702, 4.467], [2.07, 3.886, 3.012], [4.727, 8.021, 2.803], [8.956, 8.579, 8.119], [3.627, 1.864, 1.674]], "Y": [[9.597, 0.488, 10.66], [1.22, 0.337, 3.5], [6.469, 9.528, 5.789], [9.025, 2.222, 6.121], [10.036, 8.718, 5.009]]}}, "structure_relaxed_by_dft": {"cubic_cell_side_angstrom": 10.679, "positions_angstrom": {"Al": [[6.038, 5.539, 4.1], [3.195, 0.584, 6.642], [0.128, 3.179, 8.756]], "O": [[3.131, 7.147, 6.005], [3.978, 9.798, 5.832], [9.448, 4.393, 8.702], [0.308, 9.759, 0.369], [9.013, 3.973, 4.508], [6.943, 5.402, 8.732], [8.27, 5.745, 0.131], [8.716, 5.908, 2.828], [4.444, 5.187, 4.685], [4.946, 5.658, 7.176], [10.359, 2.613, 10.561], [1.647, 7.506, 0.995], [0.435, 8.984, 2.927], [2.927, 5.314, 0.019], [3.445, 8.381, 3.696], [5.921, 9.934, 10.58], [2.679, 0.649, 2.062], [5.857, 7.212, 3.546], [10.309, 0.442, 5.928], [7.411, 5.878, 5.159], [10.142, 1.315, 8.393], [8.331, 8.684, 6.642], [6.647, 4.094, 3.228], [1.537, 9.27, 5.245], [4.576, 1.344, 7.334], [9.721, 7.649, 1.165], [6.703, 1.105, 8.96], [3.446, 3.024, 2.83], [0.376, 3.156, 6.808], [1.801, 3.569, 9.087], [6.396, 3.295, 7.415], [2.717, 4.464, 6.545], [1.402, 3.875, 4.45], [3.344, 2.632, 0.274], [9.018, 7.086, 8.672], [5.173, 1.285, 1.59], [5.388, 9.44, 2.382], [4.557, 4.015, 9.148], [7.98, 1.79, 3.875], [8.897, 3.219, 1.911], [8.219, 9.63, 9.261], [10.008, 6.579, 5.043], [7.551, 0.211, 1.686], [7.108, 1.016, 6.413], [2.4, 1.81, 5.586], [4.144, 7.116, 1.522], [10.529, 5.093, 1.068], [2.296, 5.438, 2.533], [0.957, 3.061, 2.147], [5.976, 9.426, 7.895], [9.916, 0.672, 2.494], [1.831, 0.214, 7.659], [10.414, 9.333, 7.908], [8.231, 9.881, 4.138]], "Si": [[5.936, 10.563, 1.383], [3.122, 3.882, 9.932], [6.101, 1.695, 7.533], [8.479, 5.603, 9.189], [5.68, 4.607, 8.147], [1.764, 3.3, 5.927], [3.003, 8.586, 5.246], [6.614, 10.147, 9.141], [10.369, 3.493, 1.238], [0.42, 8.499, 1.371], [8.444, 0.396, 3.082], [8.036, 3.344, 3.276], [2.734, 6.34, 1.244], [0.259, 0.165, 7.459], [3.765, 5.62, 6.061], [9.282, 6.121, 1.323], [8.838, 5.686, 4.47], [2.097, 3.912, 2.999], [4.714, 7.993, 2.757], [8.957, 8.603, 8.134], [3.638, 1.875, 1.665]], "Y": [[9.58, 0.502, 0.014], [1.254, 0.292, 3.501], [6.501, 9.575, 5.846], [9.042, 2.236, 6.148], [10.062, 8.685, 5.024]]}}, "run_times": ["a learned potential's quench at 7 K/ps in LAMMPS, 4 melts to a run, 4 runs (398 to 400 atoms): 3,426 to 4,750 s each on 4 vCPUs (AMD EPYC).", "a learned potential's quench of 6 small cells in LAMMPS (78 atoms): 223 s on 4 vCPUs (AMD EPYC).", "r²SCAN relaxation, 6 runs (78 to 83 atoms): 23 to 88 s each on 16 vCPUs (AMD EPYC, Intel Xeon).", "r²SCAN single point, 6 runs (78 to 83 atoms): 5 to 11 s each on 16 vCPUs (AMD EPYC).", "HSE06 single point, 6 runs (78 to 83 atoms): 12 to 55 s each on 16 vCPUs (AMD EPYC, Intel Xeon)."]}